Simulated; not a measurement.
{"material": "P6₃/mmc Ta₄AlC₃(0001) on F-43m CuI(111)A", "family": "metals on semiconductors and insulators", "design": {"substrate": "CuI", "film": "Ta4AlC3", "fit": 1}, "method": "One abrupt interface between two stoichiometric slabs in vacuum, at 0 K, with the film strained to the substrate. Indices are on the axes of each space group's standard setting. Each crystal was relaxed beforehand in r²SCAN+rVV10 in VASP. The learned potential PET-MAD ranked its faces and endings, and with D3 chose the arrangement, and but for magnetic metals and some other magnets set the film's thinning and inner displacements and each slab's far face, which DFT holds as they are. r²SCAN+rVV10 in our DFT code (PAW, 480 eV, dipole correction) relaxed up to 6 Å on each side of the interface, and the same atoms of each slab alone, for up to three pairs of endings. The values are those of the pair with the highest work of separation less the cost of its two cuts, which is the potential's less what the bare slabs gain in DFT. Band edges are those of the unstrained bulk crystals in HSE06, plus any spin–orbit shift from r²SCAN in VASP, lined up by the atoms' potentials in each slab's middle, and followed to the interface along any field there.", "check_against_measurements": {"summary": "The barriers were compared with published measurements on 249 pairs, whatever face was measured and with a pair's two barriers related by its measured gap, and were 0.45 eV off for electrons and 0.53 for holes (root mean square), with the largest misses on wide gaps. Their differences between two substrates under one metal beat predicting none, though for electrons only narrowly without the gaps of over 5 eV, but those between two metals on one substrate didn't: they were 0.44 eV off against 0.38, though 70% of those measured at 0.2 eV or more had the right sign. The works were compared with those of 62 pairs, mostly from liquid drops on ceramics or glass and then raised by 28% (the median by which the solid metals' calculated surface energies exceed their liquids' measured surface tensions), and were 0.76 J/m² too high on average, most of all on nitrides, SiC and diamond, and their differences were worse than predicting none (1.04 against 0.54 J/m²). The dipole is unchecked. Where two metals' barriers were calculated to differ by 0.65 eV or more, the measured difference was typically a third of that, so a ranking of metals is the calculation's, and may not hold in real contacts. The 25 electron barriers that were calculated at 0.6 eV or less, with 1.5 eV or more for holes, were 0.5 eV too low on average. About a fifth of the library was added after this comparison: most of its magnets, ordered alloys and semimetals, every crystal of over 24 atoms, and those with Pr, Nd or a noble gas. Eleven electron barriers with those metals, seven of them Cr's, were then 0.77 eV off, or 0.43 without Cr on BN, which was 2.2 eV too low. Three more were stopped unfinished.", "properties": {"electron barrier": {"bar": "missed, with an error in a change of substrate of 0.63 eV, against a bar of 0.40 and 1.31 for predicting no change", "least_change_taken_as_resolved": "0.65 eV"}, "hole barrier": {"bar": "missed, with an error in a change of substrate of 0.80 eV, against a bar of 0.40 and 1.71 for predicting no change", "least_change_taken_as_resolved": "0.8 eV"}}, "failed": {"a barrier's change between two metals on one substrate": "an error of 0.44 eV, against a bar of 0.40 and 0.38 for predicting no change", "work of separation": "an error in a change of 1.04 J/m², against a bar of 0.45 and 0.54 for predicting no change"}}, "known_limit": "Against measurements of liquid metals on crystals with a gap, this method's works of separation did worse than predicting no change. They are those of ideal, clean faces, and can be many times the measured ones, above all on diamond, SiC and nitrides. Our DFT code often warns that a k-mesh, which is shifted off Γ, lacks the crystal's symmetry. For 107 bulk crystals with that warning, the HSE06 gaps were within 0.1 eV of VASP's. Its effect on the slabs is untested.", "warnings": ["Nothing tests how far the two crystals would react in time, or whether this interface could be grown. Other faces, endings or oxygen contents can give very different values."], "caution": "Some of these results are doubtful; see the notes after them.", "substrate": {"formula": "CuI", "space_group": "F-43m", "lattice_lengths_A": [5.985, 5.985, 5.985], "face": "(111)A", "cells_in_the_ending": 4, "outer_planes_before_relaxing": "Cu₃, I₄ at 0.9 Å", "on_the_relaxed_bare_face": "each element's outermost atom lies at a depth of 0.0 Å for I and 0.7 Å for Cu", "hse06_gap_eV": 2.56, "r2scan_rvv10_gap_without_spin_orbit_coupling_eV": 1.67, "spin_orbit_coupling_included": true, "bare_ionisation_energy_eV": 5.44, "bare_electron_affinity_eV": 2.89}, "film": {"formula": "Ta4AlC3", "space_group": "P6_3/mmc", "lattice_lengths_A": [3.118, 3.118, 24.13], "face": "(0001)", "cells_in_the_ending": 1, "outer_planes_before_relaxing": "Ta, C at 1.2 Å, Ta at 2.5 Å", "on_the_relaxed_bare_face": "each element's outermost atom lies at a depth of 0.0 Å for Ta, 1.1 Å for C and 9.6 Å for Al", "note": "The lattice lengths are the unstrained crystal's, and the bare levels the strained film's.", "bare_work_function_eV": 4.94}, "fit": "7 cells of Ta₄AlC₃(0001) on 4 of CuI(111)A, with [1-540] along [10-1], in 62.0 Å² and 112 atoms; the film is strained by +2.6% and +2.6% in the plane and −2.2% along its normal", "values": {"electron_barrier_eV": 1.1, "hole_barrier_eV": 1.45, "work_of_separation_J_per_m2": 1.79, "shortest_distance_across_A": 2.63, "interface_dipole_eV": 0.95}, "standard_errors": {}, "definitions": {"electron_barrier_eV": "The substrate's conduction edge less the Fermi level.", "hole_barrier_eV": "The Fermi level less the substrate's valence edge.", "work_of_separation_J_per_m2": "The energy to part the interface into two relaxed slabs, with the film still strained.", "shortest_distance_across_A": "The shortest distance between an atom of the substrate and one of the film.", "interface_dipole_eV": "How far joining raises the film's levels against the substrate's, from where a common vacuum level puts them."}, "search": ["the learned potential PET-MAD, with D3's dispersion, relaxed 64 placings of 4 pairs of endings, and has a work of separation of 1.90 J/m² for this one", "CuI(111)A is made neutral by a partly filled outer plane, and ends, before relaxing and in 4 cells of its face, in Cu₃, I₄ at 0.9 Å", "Ta₄AlC₃ ends, before relaxing and in one cell of its face, in Ta, C at 1.2 Å, Ta at 2.5 Å"], "other_endings": ["in the same DFT with CuI ending in I, Cu₄ at 2.6 Å, which ranks 0.36 J/m² behind: electron barrier 1.94 eV, hole barrier 0.62 eV, dipole −0.76 eV and work of separation 1.62 J/m², with a bare ionisation energy of 6.32 eV for CuI and Ta–Cu nearest across (its joined cell's furthest atom, of Cu, moved 1.80 Å; less sure, for charge in r²SCAN's own bands, a rearranged joined cell and a rearranged bare slab)", "in the same DFT with Ta₄AlC₃ ending in Al, Ta at 2.2 Å, which ranks 0.41 J/m² behind: electron barrier 1.17 eV, hole barrier 1.39 eV, dipole +0.30 eV and work of separation 1.37 J/m², with a bare work function of 4.36 eV for Ta₄AlC₃ and Al–Cu nearest across (its joined cell's furthest atom, of Cu, moved 1.35 Å; less sure, for a rearranged joined cell and a rearranged bare slab)"], "bonding": "shortest distance across 2.63 Å (Ta–Cu, the film's atom first); contacts within 1.17 times their covalent radii and 0.7 Å of both atoms' shortest: Ta–Cu 14.5 per nm² at 2.63–2.88 Å, Ta–I 4.8 per nm² at 2.91–2.94 Å", "structure": {"cell_A": [[8.464, 0.0, 0.0], [-4.232, 7.33, 0.0], [0.0, 0.0, 48.0]], "symbols": "Cu I I I I Cu Cu Cu Cu I I I I Cu Cu Cu Cu I I I I Cu Cu Cu Cu I I I I Cu Cu Cu Cu I I I I Cu Cu Cu Cu I I I I Cu Cu Cu Cu I I I I Cu Cu Cu Al Ta C Ta C Ta C Ta Al Ta C Ta C Ta C Ta Al Ta C Ta C Ta C Ta Al Ta C Ta C Ta C Ta Al Ta C Ta C Ta C Ta Al Ta C Ta C Ta C Ta Al Ta C Ta C Ta C Ta", "substrate_atoms": 56, "positions_from_the_learned_potential_A": [[0.01, 4.88, 8.09], [2.17, 6.13, 7.12], [4.24, 2.44, 7.15], [-2.16, 6.13, 7.12], [0.01, 2.39, 7.11], [0.01, 0.0, 8.15], [6.34, 3.64, 8.03], [4.24, 0.01, 8.02], [2.15, 3.65, 8.03], [8.46, 0.0, 10.71], [6.34, 3.66, 10.66], [4.23, 0.01, 10.66], [2.12, 3.66, 10.66], [2.12, 1.22, 11.51], [-0.0, 4.89, 11.51], [6.35, 1.22, 11.51], [4.23, 4.89, 11.51], [2.12, 1.22, 14.1], [-0.0, 4.89, 14.1], [6.35, 1.22, 14.1], [4.23, 4.89, 14.1], [4.23, 2.44, 14.96], [2.12, 6.11, 14.96], [0.0, 2.44, 14.96], [-2.12, 6.11, 14.96], [4.23, 2.44, 17.55], [2.12, 6.11, 17.55], [0.0, 2.44, 17.55], [-2.12, 6.11, 17.55], [-2.12, 3.67, 18.42], [4.23, 7.33, 18.42], [2.12, 3.67, 18.42], [-0.0, 7.33, 18.42], [-2.12, 3.67, 21.01], [4.23, 7.33, 21.01], [2.12, 3.67, 21.01], [-0.0, 7.33, 21.01], [0.0, 4.89, 21.87], [2.12, 1.22, 21.87], [4.23, 4.89, 21.87], [6.35, 1.22, 21.87], [-0.09, 4.87, 24.5], [2.11, 1.14, 24.47], [4.32, 4.86, 24.48], [6.36, 1.23, 24.44], [2.12, 6.05, 24.38], [4.2, 2.38, 25.22], [-2.14, 6.11, 25.61], [0.05, 2.42, 25.25], [2.33, 5.94, 29.08], [4.26, 2.64, 27.76], [-1.96, 6.11, 28.2], [-0.1, 2.29, 27.8], [6.49, 3.41, 29.34], [3.91, 0.71, 29.42], [1.86, 2.62, 29.41], [3.53, 2.43, 40.89], [5.34, 2.08, 38.74], [4.13, 0.68, 37.58], [3.52, 2.43, 36.31], [5.33, 2.09, 35.03], [4.14, 0.67, 33.75], [3.52, 2.43, 32.5], [5.32, 2.09, 31.35], [1.11, 4.52, 40.89], [2.92, 4.18, 38.74], [1.71, 2.78, 37.58], [1.11, 4.52, 36.31], [2.92, 4.18, 35.03], [1.69, 2.78, 33.74], [1.1, 4.51, 32.43], [2.89, 4.16, 31.35], [0.51, 1.38, 40.89], [2.31, 1.04, 38.74], [-3.13, 6.97, 37.58], [0.5, 1.38, 36.31], [2.32, 1.03, 35.03], [-3.12, 6.95, 33.74], [0.49, 1.39, 32.49], [2.33, 1.04, 31.43], [-1.3, 6.62, 40.89], [0.5, 6.27, 38.74], [-0.71, 4.87, 37.58], [-1.31, 6.62, 36.31], [0.51, 6.26, 35.03], [-0.68, 4.86, 33.71], [-1.32, 6.59, 32.47], [0.51, 6.33, 31.36], [-1.91, 3.48, 40.89], [-0.11, 3.13, 38.74], [7.15, 1.73, 37.58], [-1.92, 3.48, 36.31], [-0.11, 3.12, 35.04], [7.14, 1.75, 33.72], [-1.92, 3.5, 32.48], [-0.11, 3.09, 31.32], [5.95, 0.33, 40.89], [3.52, 7.32, 38.74], [2.31, 5.92, 37.58], [5.94, 0.33, 36.31], [3.52, 7.32, 35.03], [2.32, 5.91, 33.75], [5.96, 0.34, 32.45], [3.55, 7.33, 31.36], [4.14, 5.57, 40.89], [-2.52, 5.22, 38.74], [4.73, 3.83, 37.58], [4.13, 5.57, 36.31], [-2.51, 5.22, 35.03], [4.73, 3.85, 33.72], [4.14, 5.58, 32.42], [-2.5, 5.19, 31.3]], "relaxed_positions_A": [[0.01, 4.88, 8.09], [2.17, 6.13, 7.12], [4.24, 2.44, 7.15], [-2.16, 6.13, 7.12], [0.01, 2.39, 7.11], [0.01, 0.0, 8.15], [6.34, 3.64, 8.03], [4.24, 0.01, 8.02], [2.15, 3.65, 8.03], [8.46, 0.0, 10.71], [6.34, 3.66, 10.66], [4.23, 0.01, 10.66], [2.12, 3.66, 10.66], [2.12, 1.22, 11.51], [0.0, 4.89, 11.51], [6.35, 1.22, 11.51], [4.23, 4.89, 11.51], [2.12, 1.22, 14.1], [0.0, 4.89, 14.1], [6.35, 1.22, 14.1], [4.23, 4.89, 14.1], [4.23, 2.44, 14.96], [2.12, 6.11, 14.96], [0.0, 2.44, 14.96], [-2.12, 6.11, 14.96], [4.23, 2.44, 17.55], [2.12, 6.11, 17.55], [0.0, 2.44, 17.55], [-2.12, 6.11, 17.55], [-2.12, 3.67, 18.42], [4.23, 7.33, 18.42], [2.12, 3.67, 18.42], [0.0, 7.33, 18.42], [-2.12, 3.67, 21.01], [4.23, 7.33, 21.01], [2.12, 3.67, 21.01], [0.0, 7.33, 21.01], [0.0, 4.89, 21.87], [2.12, 1.22, 21.87], [4.23, 4.89, 21.87], [6.35, 1.22, 21.87], [-0.07, 4.93, 24.48], [2.12, 1.17, 24.46], [4.32, 4.86, 24.47], [6.42, 1.25, 24.44], [2.15, 6.08, 24.54], [4.24, 2.37, 25.24], [-2.14, 6.14, 25.61], [0.09, 2.5, 25.3], [2.32, 5.94, 29.15], [4.36, 2.57, 27.77], [-2.02, 6.15, 28.16], [-0.08, 2.38, 27.84], [6.49, 3.51, 29.36], [3.9, 0.63, 29.43], [1.91, 2.68, 29.43], [3.5, 2.42, 41.01], [5.31, 2.07, 38.86], [4.1, 0.67, 37.71], [3.49, 2.42, 36.44], [5.3, 2.07, 35.14], [4.11, 0.67, 33.82], [3.49, 2.41, 32.55], [5.29, 2.1, 31.39], [1.08, 4.51, 41.01], [2.89, 4.16, 38.86], [1.68, 2.77, 37.71], [1.08, 4.51, 36.44], [2.88, 4.16, 35.14], [1.67, 2.78, 33.82], [1.07, 4.5, 32.53], [2.86, 4.17, 31.42], [0.48, 1.37, 41.01], [2.28, 1.02, 38.86], [-3.16, 6.95, 37.71], [0.47, 1.37, 36.44], [2.28, 1.02, 35.14], [-3.16, 6.96, 33.83], [0.45, 1.38, 32.58], [2.26, 1.02, 31.45], [-1.33, 6.6, 41.01], [0.47, 6.26, 38.86], [-0.74, 4.86, 37.71], [-1.34, 6.6, 36.44], [0.47, 6.26, 35.15], [-0.72, 4.87, 33.8], [-1.35, 6.59, 32.56], [0.47, 6.29, 31.41], [-1.94, 3.46, 41.01], [-0.14, 3.12, 38.86], [7.12, 1.72, 37.71], [-1.95, 3.46, 36.44], [-0.14, 3.12, 35.14], [7.12, 1.72, 33.82], [-1.95, 3.49, 32.59], [-0.17, 3.09, 31.38], [5.92, 0.32, 41.01], [3.49, 7.31, 38.86], [2.28, 5.91, 37.71], [5.91, 0.32, 36.44], [3.49, 7.3, 35.14], [2.29, 5.92, 33.83], [5.91, 0.32, 32.53], [3.5, 7.29, 31.45], [4.11, 5.56, 41.01], [-2.55, 5.21, 38.86], [4.7, 3.81, 37.71], [4.1, 5.56, 36.44], [-2.55, 5.21, 35.14], [4.68, 3.83, 33.8], [4.12, 5.57, 32.55], [-2.53, 5.2, 31.38]], "largest_force_eV_per_A": 0.029}, "notes_on_the_results": {"warnings": ["CuI's bare levels, and so the dipole, are those of its partly filled plane, and may be far from a real surface's. So may the line-up, where the crystals hardly bond.", "The joined cell has rearranged, moving an atom of I in CuI by 1.3 Å, and another search could end elsewhere.", "Alone, the slab of CuI has rearranged, moving an atom of Cu by 1.8 Å. Its bare levels are that slab's, and the work is measured against it."]}, "run_times": ["structure search with the learned potential PET-MAD and D3 (112 atoms): 279 s on 16 vCPUs (AMD EPYC).", "r²SCAN+rVV10 potentials and edges of a bulk crystal in our DFT code (2 atoms): 13 s on 16 vCPUs (Intel Xeon).", "HSE06 band edges of a bulk crystal in our DFT code (2 atoms): 7 s on 16 vCPUs (AMD EPYC).", "r²SCAN+rVV10 relaxation of a slab in our DFT code, 7 runs (56 to 112 atoms): 25 to 695 s each on 16 vCPUs (AMD EPYC, Intel Xeon).", "r²SCAN+rVV10 single point of a slab in our DFT code, 7 runs (56 to 112 atoms): 25 to 426 s each on 16 vCPUs (AMD EPYC)."]}